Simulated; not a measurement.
{"material": "P6₃/mmc CuAlO₂(10-10) on C2/m Al₂O₃(100)", "family": "junctions of semiconductors and insulators", "design": {"substrate": "Al2O3 C2/m", "film": "CuAlO2 P6_3/mmc", "fit": 1}, "method": "One abrupt interface between two stoichiometric slabs in vacuum, at 0 K, with the film strained to the substrate. Indices are on the axes of each space group's standard setting. Each crystal was relaxed beforehand in r²SCAN+rVV10 in VASP. The learned potential PET-MAD ranked its faces and endings, and with D3 chose the arrangement, and but for magnetic metals and some other magnets set the film's thinning and inner displacements and each slab's far face, which DFT holds as they are. r²SCAN+rVV10 in our DFT code (PAW, 480 eV, dipole correction) relaxed up to 6 Å on each side of the interface, and the same atoms of each slab alone, for up to three pairs of endings. The values are those of the pair with the highest work of separation less the cost of its two cuts, which is the potential's less what the bare slabs gain in DFT. Band edges are those of the unstrained bulk crystals in HSE06, plus any spin–orbit shift from r²SCAN in VASP, lined up by the atoms' potentials in each slab's middle, and followed to the interface along any field there.", "check_against_measurements": {"summary": "The valence offsets were compared with published measurements on 103 pairs, whatever face was measured, and the conduction offsets on 40, many of them derived from measured gaps. They were 0.91 and 0.93 eV off (root mean square). Half of the valence offsets were within 0.38 eV, but 19 missed by over 1 eV, and the worst by 3.9 eV. Sorted afterwards, those with a face that is said to be made neutral by a partly filled plane, or with a warning of a field, did no better than predicting no change, and those with a gap of over 6 eV were about 1.2 eV off. The work and the dipole are unchecked. About a fifth of the library was added after this comparison: most of its magnets, ordered alloys and semimetals, every crystal of over 24 atoms, and those with Pr, Nd or a noble gas.", "properties": {"valence offset": {"bar": "missed, with a mean error in a change of 0.92 eV, against a bar of 0.35 and 1.76 for predicting no change", "least_change_taken_as_resolved": "0.95 eV"}, "conduction offset": {"bar": "missed, with a mean error in a change of 0.70 eV, against a bar of 0.35 and 1.42 for predicting no change", "least_change_taken_as_resolved": "0.95 eV"}}}, "known_limit": "Our DFT code often warns that a k-mesh, which is shifted off Γ, lacks the crystal's symmetry. For 107 bulk crystals with that warning, the HSE06 gaps were within 0.1 eV of VASP's. Its effect on the slabs is untested.", "warnings": ["Nothing tests how far the two crystals would react in time, or whether this interface could be grown. Other faces, endings or oxygen contents can give very different values."], "substrate": {"formula": "Al2O3", "space_group": "C2/m", "lattice_lengths_A": [11.754, 2.903, 5.61], "face": "(100)", "cells_in_the_ending": 1, "outer_planes_before_relaxing": "AlO₂, Al at 0.9 Å, O₂ at 2.0 Å", "on_the_relaxed_bare_face": "each element's outermost atom lies at a depth of 0.0 Å for O and 0.3 Å for Al", "hse06_gap_eV": 6.64, "r2scan_rvv10_gap_without_spin_orbit_coupling_eV": 5.57, "spin_orbit_coupling_included": false, "bare_ionisation_energy_eV": 7.94, "bare_electron_affinity_eV": 1.3}, "film": {"formula": "CuAlO2", "space_group": "P6_3/mmc", "lattice_lengths_A": [2.834, 2.834, 11.297], "face": "(10-10)", "cells_in_the_ending": 1, "outer_planes_before_relaxing": "CuO₂, Al₂ at 0.8 Å, CuO₂ at 1.6 Å, CuO₂ at 2.5 Å", "on_the_relaxed_bare_face": "each element's outermost atom lies at a depth of 0.0 Å for Cu, 0.0 Å for O and 0.8 Å for Al", "note": "The lattice lengths are the unstrained crystal's, and the bare levels the strained film's.", "hse06_gap_eV": 3.5, "r2scan_rvv10_gap_without_spin_orbit_coupling_eV": 2.26, "spin_orbit_coupling_included": true, "bare_ionisation_energy_eV": 6.15, "bare_electron_affinity_eV": 2.65}, "fit": "1 cell of CuAlO₂(10-10) on 2 of Al₂O₃(100), with [1-210] along [010], in 32.6 Å² and 144 atoms; the film is strained by +2.5% and −0.7% in the plane and −0.4% along its normal", "values": {"valence_offset_eV": 1.88, "conduction_offset_eV": -1.26, "work_of_separation_J_per_m2": 0.86, "shortest_distance_across_A": 1.86, "interface_dipole_eV": 0.09, "alignment": "straddling (type I), with the lower conduction edge in CuAlO₂ and the higher valence edge in CuAlO₂"}, "standard_errors": {}, "definitions": {"valence_offset_eV": "The film's valence edge less the substrate's.", "conduction_offset_eV": "The film's conduction edge less the substrate's.", "work_of_separation_J_per_m2": "The energy to part the interface into two relaxed slabs, with the film still strained.", "shortest_distance_across_A": "The shortest distance between an atom of the substrate and one of the film.", "interface_dipole_eV": "How far joining raises the film's levels against the substrate's, from where a common vacuum level puts them."}, "search": ["the learned potential PET-MAD, with D3's dispersion, relaxed 32 placings, and has a work of separation of 0.95 J/m² for this one", "Al₂O₃ ends, before relaxing and in one cell of its face, in AlO₂, Al at 0.9 Å, O₂ at 2.0 Å", "CuAlO₂ ends, before relaxing and in one cell of its face, in CuO₂, Al₂ at 0.8 Å, CuO₂ at 1.6 Å, CuO₂ at 2.5 Å"], "other_endings": [], "bonding": "shortest distance across 1.86 Å (O–Al, the film's atom first); contacts within 1.17 times their covalent radii and 0.7 Å of both atoms' shortest: O–Al 3.1 per nm² at 1.86 Å, Al–O 6.1 per nm² at 1.97–2.05 Å", "structure": {"cell_A": [[2.903, 0.0, 0.0], [0.0, 11.219, 0.0], [0.0, 0.0, 56.0]], "symbols": "O O Al Al O O Al Al O O O O Al Al O O Al Al O O O O Al Al O O Al Al O O O O Al Al O O Al Al O O O O Al Al O O Al Al O O O O Al Al O O Al Al O O O O Al Al O O Al Al O O O O Al Al O O Al Al O O Cu O O Al Al Cu O O Cu O O Al Al Cu O O Cu O O Al Al Cu O O Cu O O Al Al Cu O O Cu O O Al Al Cu O O Cu O O Al Al Cu O O Cu O O Al Al Cu O O Cu O O Al Al Cu O O", "substrate_atoms": 80, "positions_from_the_learned_potential_A": [[1.45, 1.14, 7.48], [1.45, 4.31, 7.5], [0.0, 5.53, 7.74], [1.45, 2.72, 8.32], [0.0, 2.7, 9.33], [0.0, 5.56, 9.56], [1.45, 5.52, 10.52], [0.0, 2.8, 11.21], [1.45, 3.97, 11.31], [1.45, 1.45, 11.41], [0.0, 2.64, 13.16], [2.9, 0.11, 13.29], [1.45, 1.28, 13.33], [0.0, 4.16, 14.1], [1.45, 4.11, 15.08], [1.45, 1.41, 15.19], [0.0, 1.36, 16.17], [1.45, 4.23, 16.94], [0.0, 5.41, 16.98], [2.9, 2.88, 17.11], [1.45, 4.06, 18.86], [1.45, 1.53, 18.99], [0.0, 2.71, 19.03], [1.45, 5.59, 19.8], [0.0, 5.54, 20.78], [0.0, 2.83, 20.89], [1.45, 2.78, 21.87], [0.0, 0.05, 22.64], [1.45, 1.23, 22.68], [1.45, 4.31, 22.81], [2.9, 5.49, 24.54], [0.0, 2.97, 24.62], [1.45, 4.14, 24.68], [0.0, 1.43, 25.43], [1.45, 1.44, 26.42], [1.45, 4.21, 26.53], [0.0, 4.22, 27.48], [1.45, 1.6, 28.21], [0.0, 2.76, 28.45], [0.0, 0.43, 28.61], [1.45, 6.75, 7.48], [1.45, 9.92, 7.5], [0.0, 11.14, 7.74], [1.45, 8.33, 8.32], [0.0, 8.31, 9.33], [0.0, 11.17, 9.56], [1.45, 11.13, 10.52], [0.0, 8.41, 11.21], [1.45, 9.57, 11.31], [1.45, 7.06, 11.41], [0.0, 8.25, 13.16], [2.9, 5.72, 13.29], [1.45, 6.89, 13.33], [0.0, 9.77, 14.1], [1.45, 9.72, 15.08], [1.45, 7.02, 15.19], [0.0, 6.97, 16.17], [1.45, 9.84, 16.94], [0.0, 11.02, 16.98], [2.9, 8.49, 17.11], [1.45, 9.67, 18.86], [1.45, 7.14, 18.99], [0.0, 8.32, 19.03], [1.45, 11.2, 19.8], [0.0, 11.15, 20.78], [0.0, 8.44, 20.89], [1.45, 8.39, 21.87], [0.0, 5.66, 22.64], [1.45, 6.84, 22.68], [1.45, 9.92, 22.81], [0.0, 11.1, 24.59], [0.0, 8.61, 24.8], [1.45, 9.77, 24.84], [0.0, 7.01, 25.49], [1.45, 6.86, 26.45], [1.45, 9.98, 26.77], [0.0, 9.87, 27.82], [1.45, 6.98, 28.29], [0.0, 8.14, 28.29], [0.0, 5.58, 28.54], [0.01, 2.67, 48.52], [0.0, 4.52, 48.49], [0.01, 0.81, 48.49], [1.46, 5.26, 47.68], [1.46, 0.08, 47.68], [0.0, 8.28, 46.86], [0.0, 6.42, 46.96], [0.01, 10.14, 46.96], [1.46, 2.67, 45.99], [1.46, 4.52, 45.99], [1.46, 0.82, 46.0], [0.0, 5.5, 45.24], [0.0, 11.06, 45.24], [1.46, 8.28, 44.43], [1.46, 6.44, 44.43], [1.46, 10.12, 44.43], [0.01, 2.67, 43.61], [0.0, 4.53, 43.6], [0.01, 0.81, 43.6], [1.46, 5.48, 42.79], [1.46, 11.09, 42.79], [0.01, 8.28, 41.98], [0.01, 6.44, 41.98], [0.01, 10.13, 41.98], [1.46, 2.67, 41.16], [1.46, 4.52, 41.16], [1.46, 0.83, 41.16], [0.01, 5.48, 40.35], [0.01, 11.09, 40.35], [1.46, 8.28, 39.53], [1.46, 6.44, 39.53], [1.46, 10.13, 39.53], [0.01, 2.67, 38.72], [0.01, 4.52, 38.72], [0.01, 0.83, 38.72], [1.46, 5.48, 37.9], [1.46, 11.09, 37.9], [0.01, 8.28, 37.09], [0.01, 6.44, 37.09], [0.01, 10.13, 37.09], [1.46, 2.67, 36.27], [1.46, 4.52, 36.27], [1.46, 0.83, 36.27], [0.01, 5.48, 35.46], [0.01, 11.09, 35.46], [1.46, 8.29, 34.68], [1.46, 6.43, 34.67], [1.46, 10.15, 34.63], [0.01, 2.68, 33.81], [0.0, 4.51, 33.83], [0.0, 0.84, 33.81], [1.46, 5.47, 33.01], [1.46, 11.14, 32.98], [0.01, 8.31, 32.45], [0.0, 6.43, 32.32], [0.0, 10.2, 32.21], [1.46, 2.72, 31.36], [1.46, 4.56, 31.25], [1.46, 0.87, 31.24], [0.0, 5.65, 30.55], [0.0, 11.04, 30.46], [1.46, 8.45, 30.52], [1.46, 6.69, 30.13], [1.45, 10.09, 29.78]], "relaxed_positions_A": [[1.45, 1.14, 7.48], [1.45, 4.31, 7.5], [0.0, 5.53, 7.74], [1.45, 2.72, 8.32], [0.0, 2.7, 9.33], [0.0, 5.56, 9.56], [1.45, 5.52, 10.52], [0.0, 2.8, 11.21], [1.45, 3.97, 11.31], [1.45, 1.45, 11.41], [0.0, 2.64, 13.16], [2.9, 0.11, 13.29], [1.45, 1.28, 13.33], [0.0, 4.16, 14.1], [1.45, 4.11, 15.08], [1.45, 1.41, 15.19], [0.0, 1.36, 16.17], [1.45, 4.23, 16.94], [0.0, 5.41, 16.98], [2.9, 2.88, 17.11], [1.45, 4.06, 18.86], [1.45, 1.53, 18.99], [0.0, 2.71, 19.03], [1.45, 5.59, 19.8], [0.0, 5.54, 20.78], [0.0, 2.83, 20.89], [1.45, 2.78, 21.87], [0.0, 0.05, 22.64], [1.45, 1.23, 22.68], [1.45, 4.31, 22.81], [2.9, 5.49, 24.54], [0.0, 2.96, 24.62], [1.45, 4.14, 24.69], [0.0, 1.43, 25.44], [1.45, 1.44, 26.43], [1.45, 4.2, 26.53], [0.0, 4.22, 27.49], [1.45, 1.59, 28.22], [0.0, 2.76, 28.44], [0.0, 0.43, 28.6], [1.45, 6.75, 7.48], [1.45, 9.92, 7.5], [0.0, 11.14, 7.74], [1.45, 8.33, 8.32], [0.0, 8.31, 9.33], [0.0, 11.17, 9.56], [1.45, 11.13, 10.52], [0.0, 8.41, 11.21], [1.45, 9.57, 11.31], [1.45, 7.06, 11.41], [0.0, 8.25, 13.16], [2.9, 5.72, 13.29], [1.45, 6.89, 13.33], [0.0, 9.77, 14.1], [1.45, 9.72, 15.08], [1.45, 7.02, 15.19], [0.0, 6.97, 16.17], [1.45, 9.84, 16.94], [0.0, 11.02, 16.98], [2.9, 8.49, 17.11], [1.45, 9.67, 18.86], [1.45, 7.14, 18.99], [0.0, 8.32, 19.03], [1.45, 11.2, 19.8], [0.0, 11.15, 20.78], [0.0, 8.44, 20.89], [1.45, 8.39, 21.87], [0.0, 5.66, 22.64], [1.45, 6.84, 22.68], [1.45, 9.92, 22.81], [-0.0, 11.1, 24.59], [-0.0, 8.61, 24.81], [1.45, 9.78, 24.87], [0.0, 7.01, 25.51], [1.45, 6.86, 26.46], [1.45, 9.98, 26.78], [-0.0, 9.86, 27.85], [1.45, 6.98, 28.3], [0.0, 8.14, 28.29], [0.0, 5.59, 28.54], [0.0, 2.66, 48.53], [0.0, 4.51, 48.5], [0.0, 0.8, 48.5], [1.45, 5.25, 47.69], [1.45, 0.07, 47.69], [0.0, 8.27, 46.87], [0.0, 6.41, 46.97], [0.0, 10.13, 46.97], [1.45, 2.66, 46.0], [1.45, 4.51, 46.01], [1.45, 0.81, 46.01], [0.0, 5.49, 45.25], [0.0, 11.05, 45.25], [1.46, 8.27, 44.44], [1.45, 6.43, 44.44], [1.45, 10.11, 44.44], [0.0, 2.66, 43.62], [0.0, 4.52, 43.62], [0.0, 0.8, 43.61], [1.45, 5.47, 42.8], [1.45, 11.08, 42.8], [0.0, 8.27, 41.99], [0.0, 6.43, 41.99], [0.0, 10.12, 41.99], [1.45, 2.66, 41.17], [1.45, 4.51, 41.17], [1.45, 0.82, 41.17], [0.0, 5.47, 40.36], [0.0, 11.08, 40.36], [1.45, 8.27, 39.54], [1.45, 6.43, 39.54], [1.45, 10.12, 39.54], [0.0, 2.66, 38.73], [0.0, 4.51, 38.73], [0.0, 0.82, 38.73], [1.45, 5.47, 37.92], [1.45, 11.08, 37.92], [0.0, 8.27, 37.1], [0.0, 6.43, 37.1], [0.0, 10.12, 37.1], [1.45, 2.66, 36.29], [1.45, 4.51, 36.29], [1.45, 0.82, 36.29], [0.0, 5.47, 35.47], [0.0, 11.08, 35.47], [1.45, 8.28, 34.69], [1.45, 6.42, 34.69], [1.45, 10.14, 34.64], [0.0, 2.67, 33.84], [0.0, 4.5, 33.84], [0.0, 0.84, 33.82], [1.45, 5.46, 33.03], [1.45, 11.14, 32.99], [0.0, 8.31, 32.5], [0.0, 6.42, 32.34], [0.0, 10.2, 32.21], [1.45, 2.72, 31.38], [1.45, 4.56, 31.27], [1.45, 0.87, 31.24], [0.0, 5.66, 30.58], [0.0, 11.04, 30.47], [1.45, 8.46, 30.56], [1.45, 6.69, 30.14], [1.45, 10.09, 29.77]], "largest_force_eV_per_A": 0.015}, "run_times": ["structure search with the learned potential PET-MAD and D3 (144 atoms): 327 s on 16 vCPUs (AMD EPYC).", "r²SCAN+rVV10 potentials and edges of a bulk crystal in our DFT code, 2 runs (8 to 10 atoms): 5 to 6 s each on 16 vCPUs (Intel Xeon).", "HSE06 band edges of a bulk crystal in our DFT code, 2 runs (8 to 10 atoms): 10 to 27 s each on 16 vCPUs (Intel Xeon).", "r²SCAN+rVV10 relaxation of a slab in our DFT code, 3 runs (64 to 144 atoms): 45 to 376 s each on 16 vCPUs (AMD EPYC).", "r²SCAN+rVV10 single point of a slab in our DFT code, 3 runs (64 to 144 atoms): 28 to 118 s each on 16 vCPUs (AMD EPYC, Intel Xeon)."]}